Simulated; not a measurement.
{"material": "amorphous Si₄₂Y₃₅Al₂₃ oxide", "family": "silicate, aluminate and oxynitride glasses", "design": {"Al": 23, "Mg": 0, "Sr": 0, "La": 0, "Y": 35, "Sc": 0, "Ta": 0, "Ti": 0, "nitrogen": 0}, "nominal_atomic_percent": {"Si": 15.5, "Y": 12.91, "Al": 8.49, "O": 63.1}, "method": "One small cell of this glass, which a learned potential quenched from the melt. r²SCAN in the DFT code relaxed the atoms without spin, in a cell whose volume the potential had set, and HSE06 was run on the result. A gap lies between a cell's highest filled and lowest empty levels at Γ, so tail and defect states count. The formation energy is from the elements' crystals and O₂ and N₂ molecules, with no correction. The quench is many orders of magnitude faster than any real melt's, and the glass has no hydrogen or pores, so a deposited film may be denser or lighter. This composition may crystallise or unmix when it is really melted.", "check_against_measurements": "None of these values has been checked against measurements.", "atoms_in_the_cell": {"Al": 7, "O": 51, "Si": 12, "Y": 11}, "shows_crystalline_order": false, "formation_energy_ev_per_atom": -3.292, "r2scan_gap_ev": 4.518, "hse06_gap_ev": 5.596, "relaxation": {"converged": true, "steps": 7, "energy_change_ev": -0.073, "largest_force_left_ev_per_angstrom": 0.043}, "structure_from_the_learned_potential": {"cubic_cell_side_angstrom": 10.272, "positions_angstrom": {"Al": [[1.83, 6.371, 2.442], [5.53, 8.551, 0.785], [6.014, 9.067, 4.128], [2.327, 5.395, 5.169], [0.085, 0.358, 3.129], [7.783, 1.284, 6.006], [7.847, 5.718, 3.025]], "O": [[4.098, 5.697, 5.52], [9.473, 1.047, 6.471], [9.479, 7.375, 5.776], [9.455, 4.978, 6.883], [5.783, 2.474, 9.812], [7.902, 3.902, 9.434], [2.599, 8.134, 9.545], [6.039, 5.606, 3.144], [0.109, 7.906, 0.204], [5.777, 7.896, 5.567], [7.53, 6.671, 7.51], [2.864, 0.65, 5.741], [6.109, 4.176, 7.713], [4.888, 2.399, 5.54], [9.0, 7.182, 3.162], [1.201, 6.624, 4.146], [1.743, 0.938, 3.243], [6.753, 8.172, 9.808], [7.297, 1.95, 2.41], [3.279, 2.082, 9.03], [8.748, 9.314, 7.966], [9.655, 1.05, 9.288], [4.775, 0.135, 4.164], [4.932, 0.029, 7.046], [4.666, 7.021, 7.79], [8.68, 4.13, 2.858], [7.142, 10.066, 5.276], [7.221, 1.776, 7.624], [1.084, 5.045, 1.677], [1.781, 5.548, 6.86], [4.979, 6.86, 1.0], [1.537, 10.237, 0.274], [7.963, 6.036, 1.096], [0.31, 9.116, 4.051], [1.907, 3.812, 4.524], [6.563, 9.158, 2.246], [4.182, 4.623, 9.681], [3.089, 8.058, 5.817], [9.622, 0.051, 1.551], [0.444, 2.408, 0.982], [7.733, 5.589, 5.005], [7.579, 2.724, 4.943], [4.6, 7.95, 3.315], [9.627, 1.791, 3.809], [3.918, 2.7, 1.296], [0.947, 3.087, 7.348], [4.635, 9.958, 0.336], [0.727, 5.094, 9.125], [2.032, 8.064, 1.923], [1.138, 10.213, 7.69], [3.387, 5.665, 2.835]], "Si": [[4.784, 6.481, 2.6], [0.59, 4.608, 7.574], [8.503, 6.164, 6.323], [4.402, 7.217, 6.169], [4.482, 0.868, 5.691], [9.841, 0.199, 7.862], [1.542, 8.568, 0.421], [0.175, 0.929, 0.396], [8.274, 2.659, 3.452], [10.083, 7.585, 4.312], [6.837, 2.99, 8.592], [4.189, 3.01, 9.946]], "Y": [[8.47, 8.224, 1.031], [5.916, 4.258, 5.538], [2.751, 9.254, 4.037], [1.122, 1.926, 5.637], [5.5, 1.149, 1.717], [2.818, 6.1, 8.836], [9.578, 4.455, 0.525], [6.443, 5.868, 9.365], [2.036, 3.133, 2.428], [6.759, 8.85, 7.465], [3.135, 10.27, 8.538]]}}, "structure_relaxed_by_dft": {"cubic_cell_side_angstrom": 10.272, "positions_angstrom": {"Al": [[1.822, 6.369, 2.43], [5.545, 8.561, 0.808], [6.04, 9.057, 4.148], [2.321, 5.397, 5.175], [0.101, 0.363, 3.122], [7.786, 1.293, 5.998], [7.852, 5.704, 3.038]], "O": [[4.087, 5.711, 5.497], [9.475, 1.081, 6.484], [9.504, 7.343, 5.788], [9.432, 4.937, 6.879], [5.763, 2.486, 9.773], [7.867, 3.912, 9.417], [2.623, 8.142, 9.553], [6.039, 5.607, 3.141], [0.113, 7.899, 0.167], [5.797, 7.891, 5.582], [7.548, 6.676, 7.512], [2.853, 0.659, 5.694], [6.089, 4.188, 7.678], [4.886, 2.39, 5.498], [9.018, 7.173, 3.169], [1.238, 6.654, 4.144], [1.759, 0.935, 3.207], [6.751, 8.188, 9.814], [7.323, 1.919, 2.404], [3.238, 2.106, 9.083], [8.768, 9.316, 7.936], [9.652, 1.032, 9.294], [4.788, 0.117, 4.164], [4.921, 0.048, 7.038], [4.668, 6.983, 7.777], [8.67, 4.116, 2.848], [7.172, 10.05, 5.297], [7.194, 1.771, 7.604], [1.045, 5.046, 1.688], [1.758, 5.561, 6.853], [5.009, 6.878, 1.015], [1.536, 10.236, 0.263], [7.979, 6.027, 1.102], [0.306, 9.126, 4.073], [1.905, 3.822, 4.519], [6.574, 9.122, 2.287], [4.172, 4.635, 9.699], [3.103, 8.085, 5.854], [9.634, 0.029, 1.558], [0.429, 2.406, 0.988], [7.73, 5.592, 5.007], [7.576, 2.729, 4.931], [4.574, 7.925, 3.352], [9.645, 1.794, 3.815], [3.944, 2.709, 1.322], [0.977, 3.099, 7.355], [4.652, 9.982, 0.407], [0.709, 5.095, 9.113], [2.02, 8.061, 1.909], [1.151, 10.235, 7.689], [3.383, 5.643, 2.781]], "Si": [[4.777, 6.478, 2.599], [0.583, 4.607, 7.569], [8.508, 6.144, 6.325], [4.412, 7.221, 6.162], [4.462, 0.868, 5.688], [9.849, 0.209, 7.85], [1.537, 8.569, 0.402], [0.172, 0.92, 0.403], [8.285, 2.647, 3.45], [10.094, 7.587, 4.323], [6.808, 2.998, 8.558], [4.191, 3.02, 9.965]], "Y": [[8.485, 8.21, 1.024], [5.894, 4.257, 5.504], [2.753, 9.235, 4.047], [1.112, 1.947, 5.644], [5.469, 1.126, 1.828], [2.805, 6.104, 8.819], [9.55, 4.433, 0.512], [6.417, 5.869, 9.357], [2.04, 3.137, 2.412], [6.783, 8.867, 7.462], [3.133, 0.035, 8.555]]}}, "run_times": ["a learned potential's quench at 7 K/ps in LAMMPS, 4 melts to a run, 4 runs (401 atoms): 2,338 to 3,444 s each on 4 vCPUs (AMD EPYC).", "a learned potential's quench of 6 small cells in LAMMPS (81 atoms): 243 s on 4 vCPUs (AMD EPYC).", "r²SCAN relaxation, 6 runs (79 to 81 atoms): 27 to 67 s each on 16 vCPUs (AMD EPYC, Intel Xeon).", "r²SCAN single point, 6 runs (79 to 81 atoms): 7 to 13 s each on 16 vCPUs (Intel Xeon).", "HSE06 single point, 6 runs (79 to 81 atoms): 12 to 32 s each on 16 vCPUs (AMD EPYC, Intel Xeon)."]}